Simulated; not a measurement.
{"material": "VB", "structure_type": "space group Cmcm", "space_group": "Cmcm (63)", "method": "Plane-wave PAW DFT in our DFT code, on a perfect, fully ordered crystal. r²SCAN, PBEsol and RPBE each relaxed it at 0 K within its space group, and searched its primitive cell for a lower electronic or magnetic state. Each keeps its own lattice. The main method is r²SCAN, whose lattice and moments any further method takes, with no such search. Spin–orbit coupling is left out unless it's named. The values are thermal means at 295 K over the interpolated bands' Fermi surface, of both spins. ρλ is the resistivity times the mean free path if every state has the same path, and at equal specularity and reflection a lower one usually means that walls and grain boundaries cost less. Its mean is that of the mean conductivity. The ballistic conductance is per area of the named plane. Sheets are counted in the double-zone scheme where the space group sticks bands together. VASP's values are at 0 K, by linear tetrahedra on its own bands. These values have no lab check of their own.", "conventional_cell_by_method": {"r²SCAN": {"a_A": 3.0302, "b_A": 8.0028, "c_A": 2.9571}, "PBEsol": {"a_A": 3.0145, "b_A": 7.9705, "c_A": 2.9473}, "RPBE": {"a_A": 3.0649, "b_A": 8.0805, "c_A": 2.9843}}, "primitive_cell_in_r²SCAN": {"vectors_A": [[1.5151, -4.0014, 0.0], [1.5151, 4.0014, 0.0], [0.0, 0.0, 2.9571]], "fractional_sites": [["V", 0.8524, 0.1476, 0.25], ["V", 0.1476, 0.8524, 0.75], ["B", 0.5627, 0.4373, 0.25], ["B", 0.4373, 0.5627, 0.75]]}, "by_method": {"r²SCAN": {"rho_lambda_1e-16_ohm_m2": {"along a": 18.0, "along b": 11.9, "along c": 11.8, "mean": 13.4}, "ballistic_conductance_1e15_S_m2": {"(001)": 0.608, "(100)": 0.473, "(010)": 0.6, "(110)": 0.491, "(101)": 0.537, "(011)": 0.608, "(111)": 0.542, "mean over all planes": 0.561}, "area_of_both_spins_per_A2": 22.9, "mean_speed_1e5_m_s": 4.68, "states_per_eV_and_atom": 0.285}, "PBEsol": {"rho_lambda_1e-16_ohm_m2": {"along a": 17.0, "along b": 11.3, "along c": 11.3, "mean": 12.7}, "ballistic_conductance_1e15_S_m2": {"(001)": 0.636, "(100)": 0.5, "(010)": 0.633, "(110)": 0.519, "(101)": 0.56, "(011)": 0.637, "(111)": 0.567, "mean over all planes": 0.589}, "area_of_both_spins_per_A2": 24.0, "mean_speed_1e5_m_s": 4.56, "states_per_eV_and_atom": 0.303}, "RPBE": {"rho_lambda_1e-16_ohm_m2": {"along a": 18.0, "along b": 11.8, "along c": 11.8, "mean": 13.3}, "ballistic_conductance_1e15_S_m2": {"(001)": 0.61, "(100)": 0.474, "(010)": 0.608, "(110)": 0.493, "(101)": 0.537, "(011)": 0.61, "(111)": 0.543, "mean over all planes": 0.563}, "area_of_both_spins_per_A2": 23.0, "mean_speed_1e5_m_s": 4.32, "states_per_eV_and_atom": 0.32}, "r²SCAN with spin–orbit coupling": {"rho_lambda_1e-16_ohm_m2": {"along a": 18.1, "along b": 12.0, "along c": 11.9, "mean": 13.5}, "ballistic_conductance_1e15_S_m2": {"(001)": 0.602, "(100)": 0.469, "(010)": 0.597, "(110)": 0.488, "(101)": 0.533, "(011)": 0.602, "(111)": 0.538, "mean over all planes": 0.557}, "area_of_both_spins_per_A2": 22.7, "mean_speed_1e5_m_s": 4.65, "states_per_eV_and_atom": 0.286}, "LAK": {"rho_lambda_1e-16_ohm_m2": {"along a": 18.3, "along b": 12.2, "along c": 11.9, "mean": 13.6}, "ballistic_conductance_1e15_S_m2": {"(001)": 0.597, "(100)": 0.464, "(010)": 0.587, "(110)": 0.481, "(101)": 0.528, "(011)": 0.598, "(111)": 0.534, "mean over all planes": 0.55}, "area_of_both_spins_per_A2": 22.4, "mean_speed_1e5_m_s": 4.73, "states_per_eV_and_atom": 0.278}, "TASK": {"rho_lambda_1e-16_ohm_m2": {"along a": 18.1, "along b": 12.0, "along c": 11.8, "mean": 13.5}, "ballistic_conductance_1e15_S_m2": {"(001)": 0.603, "(100)": 0.469, "(010)": 0.594, "(110)": 0.487, "(101)": 0.533, "(011)": 0.604, "(111)": 0.539, "mean over all planes": 0.556}, "area_of_both_spins_per_A2": 22.7, "mean_speed_1e5_m_s": 4.9, "states_per_eV_and_atom": 0.27}, "HSE06": {"rho_lambda_1e-16_ohm_m2": {"along a": 19.6, "along b": 13.2, "along c": 12.5, "mean": 14.5}, "ballistic_conductance_1e15_S_m2": {"(001)": 0.564, "(100)": 0.432, "(010)": 0.547, "(110)": 0.448, "(101)": 0.504, "(011)": 0.564, "(111)": 0.507, "mean over all planes": 0.517}, "area_of_both_spins_per_A2": 21.1, "mean_speed_1e5_m_s": 5.68, "states_per_eV_and_atom": 0.219}, "r²SCAN in VASP": {"rho_lambda_1e-16_ohm_m2": {"along a": 17.9, "along b": 11.8, "along c": 11.8, "mean": 13.3}, "ballistic_conductance_1e15_S_m2": {"(001)": 0.611, "(100)": 0.476, "(010)": 0.604, "(110)": 0.494, "(101)": 0.526, "(011)": 0.605, "(111)": 0.531, "mean over all planes": 0.563}, "area_of_both_spins_per_A2": 23.0, "mean_speed_1e5_m_s": 4.58, "states_per_eV_and_atom": 0.297}}, "mean_rho_lambda": {"range_across_methods_as_percent_of_their_mean": 13.0, "over_copper's_in_the_same_functional": {"r²SCAN": 2.04, "PBEsol": 1.95, "RPBE": 1.92, "r²SCAN with spin–orbit coupling": 2.05, "LAK": 2.07, "TASK": 2.05, "HSE06": 2.2, "r²SCAN in VASP": 2.03}}, "sheets_in_r²SCAN_at_0_K_with_at_least_1_percent_of_the_area": [{"copies": 1, "form": "open", "percent_of_the_area": 69.0, "mean_speed_1e5_m_s": 4.79}, {"copies": 1, "form": "open", "percent_of_the_area": 31.0, "mean_speed_1e5_m_s": 4.33}], "percent_of_the_projected_states_within_0.1_eV_of_the_Fermi_level_in_r²SCAN": {"V d": 93, "B s": 1, "B p": 6}, "run_times": ["r²SCAN relaxation of the crystal, with a search for lower electronic states, in our DFT code (4 atoms): 133 s on 32 vCPUs (AMD EPYC 9755).", "PBEsol relaxation of the crystal, with a search for lower electronic states, in our DFT code (4 atoms): 115 s on 32 vCPUs (Intel Xeon).", "RPBE relaxation of the crystal, with a search for lower electronic states, in our DFT code (4 atoms): 80 s on 32 vCPUs (AMD EPYC 9755).", "r²SCAN Fermi surface, in our DFT code (4 atoms): 38 s on 16 vCPUs (Intel Xeon).", "PBEsol Fermi surface, in our DFT code (4 atoms): 7 s on 16 vCPUs (AMD EPYC).", "RPBE Fermi surface, in our DFT code (4 atoms): 17 s on 16 vCPUs (Intel Xeon).", "r²SCAN with spin–orbit coupling Fermi surface, in our DFT code (4 atoms): 31 s on 16 vCPUs (AMD EPYC).", "LAK Fermi surface, in our DFT code (4 atoms): 17 s on 16 vCPUs (Intel Xeon).", "TASK Fermi surface, in our DFT code (4 atoms): 39 s on 16 vCPUs (Intel Xeon).", "HSE06 Fermi surface, in our DFT code (4 atoms): 34 s on 16 vCPUs (Intel Xeon 6975P-C)."]}